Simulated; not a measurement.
{"formula": "Y3Al2", "space_group": "I4/mcm", "property": "Bader charges", "method": {"name": "r²SCAN, with Bader's analysis of the density", "program": "our DFT code", "known_error": "In our tests on over 100 crystals, our DFT code's and VASP's mean charges of an element differed by 0.01 e in the median, and by about 0.3 e at most, in perchlorates, where our DFT code's match a calculation with all the electrons."}, "notes": ["Sites are numbered by element in the order of the structure's list, and are given only where an element's atoms differ by 0.05 e or more.", "A Bader charge is not an oxidation state: in a salt it's usually smaller, and in an alloy it also counts how the atoms share the space.", "Our own script averages the atoms' charges, and gives any maximum of the density on a bond between two like atoms of a non-metal or metalloid to those atoms.", "Electrons between the atoms, as in an electride, count as an atom's unless the density has a maximum there."], "caution": "The crystal's structure or ground state is in some doubt; see the notes after the results.", "values": {"mean_charges_e": {"Y": 1.39, "Al": -2.08}, "charges_of_unlike_sites_e": {"Y1": 1.25, "Y2": 1.41, "Y3": 1.41, "Al1": -1.97, "Al2": -2.23, "Al3": -2.38, "Al4": -1.92}, "mean_basin_volumes_Å3": {"Y": 19.3, "Al": 37.4}}, "structure": {"cell": {"a": 11.804, "c": 15.239}, "sites": [["Y", "8g", 0, 0.5, 0.1492], ["Y", "8h", 0.1693, 0.6693, 0], ["Y", "32m", 0.0653, 0.2031, 0.1347], ["Al", "4a", 0, 0, 0.25], ["Al", "4c", 0, 0, 0], ["Al", "8h", 0.3851, 0.8851, 0], ["Al", "16l", 0.1795, 0.6795, 0.2027]], "relaxed_in": "r²SCAN", "starting_structure": "a guess, made by putting other elements into another crystal's structure, and relaxing or resizing it with learned potentials"}, "ground_state": {"method": "r²SCAN", "program": "our DFT code", "energy_above_hull_meV_per_atom": 0, "magnetic_order": "ferromagnetic", "kind_of_order_is_decided_in_this_method": false}, "notes_on_the_results": {"notes": ["The remaining notes are on the crystal's structure and ground state.", "The magnetic order is undecided, since a rougher run with opposed spins, which are slight within the atomic spheres, ended near or below parallel spins and wasn't followed up. DFT often gives a metal weak moments that the real one lacks, so this one's may not be real."]}, "run_times": {"this_property": ["Our DFT code, r²SCAN single point with Bader charges (40 atoms, 5×5×5 k-mesh, spin-polarised): 6.4 min on 16 vCPUs (Intel Xeon)."]}}